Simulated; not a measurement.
{"property": "nucleation of a metal on a surface: a small cluster, flat against heaped", "metal": "Pd", "atoms": 3, "substrate": "monolayer 1T-SnS₂", "series": ["Pd clusters on monolayer 1T-SnS₂, by the number of atoms", "Clusters of 3 atoms on monolayer 1T-SnS₂, by the metal", "Clusters of 3 Pd atoms, by the substrate"], "slab": "It's one free-standing layer. Its cell has 48 atoms.", "method": "Plane-wave PAW DFT, with a dipole correction, a 2×2 k-mesh and 0.03 eV of Gaussian smearing, from which the energies are extrapolated to none. r²SCAN+rVV10 (cutoff 450 eV) chose the structures. PBEsol (420 eV) and rev-vdW-DF2 (420 eV) relaxed those again wherever they give a value, with no wider search. Each of these has its own lattice constant. In the DFT code each final energy had a search for lower electronic states with collinear spins, which doesn't try every magnetic order. There is no spin–orbit, zero-point or thermal term, and no vibrations were calculated. The free atom is in each method's lowest state, which needn't be the real atom's.", "search": "The learned potentials PET-MAD-S v1.6.0 and PET-OMat-S v1.0.0 (with D3) and a third one relaxed 370 random, grown and altered starts, and any that split or came within 4.3 Å of its periodic image was dropped. r²SCAN+rVV10 at 450 eV on a 1×1 k-mesh shifted off Γ began to relax 15 of their low structures, and went on with 6, of which 4 had the full settings. A potential also chose some of the relaxations' steps, but every structure here ends on DFT's own forces (at most 0.06 eV/Å, or 0.08 in the other relaxed methods).", "definitions": "A cluster is heaped if an atom sits on top of others, or stands over 1.2 Å above one and clearly further from the slab, so an upright one counts. Any other is called flat, and can be tilted, puckered or even three-dimensional. Either may be a saddle. One under which a bond of the slab has parted counts apart, as reacted. Reactions, alloying and defects weren't searched for. But for their difference, the energies are of the lower of flat and heaped, and a positive binding is a gain.", "known_errors": "This method missed our own marks against measurements. In r²SCAN+rVV10, dimers' binding on metals had a median error of 47% (0.09 eV; always guessing the measured median gives 34%), too strong in 6 of 14, with the right sign in 10 of 11 changes over 0.1 eV. Lone atoms' binding, nearly all on metals, had a median error of 26% (0.53 eV; always guessing the measured median gives 15%), too strong in 21 of 26, with the right sign in 48 of 62 changes over 0.1 eV. Whether the flat cluster of six is the lower gave the observed wetting in 50 of 59 pairs, and wrongly said 'wets' in 9 and 'does not wet' in 0, while guessing that metals alone are wetted gets 50. No nitride, silica or passivated face was among these. A search of twice the effort from another seed, on 25 random pairs of this sort, ended over 0.1 eV lower for 8 of 129 structures and as much higher for 1 (by at most 1.2 eV, or 11% of that one's binding against free atoms). It found 6 forms that the first hadn't, and missed 3. With a denser mesh (and a metal one layer thicker) or a wider sheet, the binding per atom of 12 clusters of four against free atoms moved by at most 0.09 eV (2%). Heaped less flat moved by at most 0.11 eV (10% of its mean size), but for one case whose new search missed the lowest heap, by 2.0 eV.", "doubts": ["Bulk Pd is magnetic in r²SCAN+rVV10, which the real metal isn't.", "Some of these results are doubtful; see the notes after them."], "energies_eV": {"heaped less flat, for the whole cluster (positive if flat is lower)": {"r²SCAN+rVV10": 2.92, "rev-vdW-DF2": 2.95}, "binding per atom, against lone adatoms": {"r²SCAN+rVV10": -0.3, "PBEsol": -0.29, "rev-vdW-DF2": -0.31}, "binding of the last atom, against a lone adatom": {"r²SCAN+rVV10": -0.27, "PBEsol": -0.23, "rev-vdW-DF2": -0.36}, "energy per atom over the bulk metal": {"r²SCAN+rVV10": 1.15, "PBEsol": 0.86, "rev-vdW-DF2": 0.92}, "binding per atom, against free atoms": {"r²SCAN+rVV10": 3.29, "PBEsol": 3.59, "rev-vdW-DF2": 3.1}}, "agreement_on_the_sign": {"heaped less flat, for the whole cluster (positive if flat is lower)": "all 2 methods agree", "binding per atom, against lone adatoms": "all 3 methods agree"}, "changes_of_form": ["In PBEsol the heaped cluster became flat."], "reacted_over_the_lowest_intact_in_r²SCAN+rVV10_eV": -1.2, "structures_in_r²SCAN+rVV10": {"surface_cell_ang": [[14.62, 0.0], [7.31, 12.66]], "flat": {"shape": "planar", "raised_atoms": 0, "distances_between_neighbours_ang": [2.73, 2.73, 2.73], "each_atom's_nearest_in_the_slab_ang": ["S 2.39, S 2.39, Sn 2.65, S 2.68", "S 2.38, S 2.39, Sn 2.63, S 2.69", "S 2.38, S 2.39, Sn 2.63, S 2.70"], "heights_over_the_clean_slab's_highest_atom_but_H_ang": [0.67, 0.66, 0.66], "largest_move_of_a_slab_atom_but_H_ang": 0.71, "bader_charge_e": 0.24, "atoms'_Hirshfeld_moments_muB": [0.0, 0.0, 0.0], "moment_of_the_cell_muB": 0.0, "highest_filled_and_lowest_empty_level_on_the_mesh_from_the_vacuum_eV": [-5.27, -5.05], "binding_within_the_cluster_lifted_off_and_frozen_eV": 3.7, "binding_of_that_frozen_cluster_to_the_slab_eV": 6.16, "distance_to_its_periodic_image_ang": 11.9, "atoms_from_its_middle_ang": ["Pd -1.36 -0.79 0.01", "Pd 1.37 -0.79 0.00", "Pd 0.00 1.58 0.00"], "nearest_slab_atoms_ang": ["S -2.35 1.36 -0.32", "S 0.01 -2.72 -0.31", "S 2.36 1.36 -0.32", "Sn 0.01 0.01 -2.12", "S -3.61 -2.08 -0.64", "S 3.64 -2.09 -0.64", "S 0.01 4.20 -0.64", "Sn -1.87 3.21 -2.10", "Sn 1.84 -3.22 -2.10", "Sn -1.82 -3.22 -2.11", "Sn 3.72 0.04 -2.11", "Sn -3.70 0.04 -2.11", "Sn 1.89 3.21 -2.11"]}, "heaped": {"shape": "planar", "raised_atoms": 1, "distances_between_neighbours_ang": [2.54, 2.54, 2.57], "each_atom's_nearest_in_the_slab_ang": ["S 2.21", "S 2.22", "S 4.37"], "heights_over_the_clean_slab's_highest_atom_but_H_ang": [2.04, 2.04, 4.02], "largest_move_of_a_slab_atom_but_H_ang": 0.08, "bader_charge_e": 0.18, "atoms'_Hirshfeld_moments_muB": [0.5, 0.5, 0.9], "moment_of_the_cell_muB": 2.0, "highest_filled_and_lowest_empty_level_on_the_mesh_from_the_vacuum_eV": [-5.25, -4.85], "binding_within_the_cluster_lifted_off_and_frozen_eV": 4.17, "binding_of_that_frozen_cluster_to_the_slab_eV": 2.78, "distance_to_its_periodic_image_ang": 12.1, "atoms_from_its_middle_ang": ["Pd 0.91 -0.96 -0.66", "Pd -0.38 1.27 -0.66", "Pd -0.54 -0.31 1.32"], "nearest_slab_atoms_ang": ["S 1.61 -1.16 -2.75", "S -0.21 1.99 -2.75"]}, "reacted": {"shape": "planar", "distances_between_neighbours_ang": [2.77, 2.78, 2.78], "each_atom's_nearest_in_the_slab_ang": ["S 2.30, S 2.31, Sn 2.51", "S 2.30, S 2.31, Sn 2.51", "S 2.30, S 2.31, Sn 2.51"], "heights_over_the_clean_slab's_highest_atom_but_H_ang": [0.58, 0.58, 0.59], "slab_bonds_parted": {"S–Sn": 3}, "largest_move_of_a_slab_atom_but_H_ang": 2.22, "bader_charge_e": 0.2, "atoms'_Hirshfeld_moments_muB": [0.0, 0.0, 0.0], "moment_of_the_cell_muB": 0.0, "highest_filled_and_lowest_empty_level_on_the_mesh_from_the_vacuum_eV": [-6.04, -5.31], "distance_to_its_periodic_image_ang": 12.0, "atoms_from_its_middle_ang": ["Pd -0.54 1.51 0.00", "Pd -1.04 -1.23 0.00", "Pd 1.58 -0.28 0.01"], "nearest_slab_atoms_ang": ["S -0.01 0.00 1.64", "S -2.05 3.19 -0.48", "S 3.80 0.16 -0.48", "S -1.74 -3.38 -0.48", "Sn 0.11 2.14 -2.34", "Sn -1.91 -0.99 -2.34", "Sn 1.82 -1.18 -2.32", "S -3.73 0.02 -0.66", "S 1.90 3.21 -0.66", "S 1.85 -3.26 -0.66"]}}, "lone_adatom": {"binding_against_the_free_atom_eV": {"r²SCAN+rVV10": 3.59, "PBEsol": 3.88, "rev-vdW-DF2": 3.41}, "in_r²SCAN+rVV10": {"each_atom's_nearest_in_the_slab_ang": ["S 2.33, S 2.33, S 2.33, Sn 2.45"], "heights_over_the_clean_slab's_highest_atom_but_H_ang": [0.22], "largest_move_of_a_slab_atom_but_H_ang": 0.77, "bader_charge_e": 0.08, "atoms'_Hirshfeld_moments_muB": [0.0], "moment_of_the_cell_muB": 0.0, "highest_filled_and_lowest_empty_level_on_the_mesh_from_the_vacuum_eV": [-6.09, -5.14]}}, "free_atom's_unpaired_electrons": {"r²SCAN+rVV10": 0.0, "PBEsol": 0.0, "rev-vdW-DF2": 0.0, "HSE06+D3(BJ)": 0.0}, "bulk_metal_cohesive_energy_eV": {"r²SCAN+rVV10": 4.44, "PBEsol": 4.44, "rev-vdW-DF2": 4.02}, "clean_slab_in_r²SCAN+rVV10": {"band_edges_from_the_vacuum_on_a_3x3_mesh_through_Gamma_eV": [-7.12, -5.16]}, "other_runs": "Those of the lone adatom, the clean slab and the other references are in this pair's record of two atoms, and each smaller cluster's in its own.", "notes_on_the_results": {"doubts": ["With 2 and 3 Pd a reacted structure lies lower in r²SCAN+rVV10, so the intact ones that the energies use are only metastable."]}, "run_times": ["relaxations with a learned potential, and not DFT, 4 runs (51 atoms): 1 to 15 s each on one shared H100.", "search for a cluster's structures on the learned potential PET-MAD-S v1.6.0 (51 atoms): 261 s on 8 vCPUs (AMD EPYC).", "search for a cluster's structures on the learned potential PET-OMat-S v1.0.0 (51 atoms): 192 s on 8 vCPUs (AMD EPYC).", "r²SCAN+rVV10 points of a first look at a cluster, in the DFT code, 8 runs (51 atoms): 11 to 15 s each on one H100.", "r²SCAN+rVV10 points of a first look at a cluster (first steps chosen on PET-MAD-S v1.6.0, corrected to them), in the DFT code, 3 runs (51 atoms): 17 to 34 s each on one H100.", "r²SCAN+rVV10 points of a first look at a cluster (first steps chosen on PET-OMat-S v1.0.0, corrected to them), in the DFT code, 4 runs (51 atoms): 16 to 21 s each on one H100.", "r²SCAN+rVV10 points that relax a cluster (first steps chosen on PET-OMat-S v1.0.0, corrected to them), in the DFT code, 2 runs (51 atoms): 21 to 22 s each on one H100.", "r²SCAN+rVV10 points that relax a cluster, in the DFT code, 4 runs (51 atoms): 9 to 10 s each on one H100.", "r²SCAN+rVV10 points that relax a cluster, with the search for lower states, in the DFT code, 3 runs (51 atoms): 22 to 32 s each on one H100.", "r²SCAN+rVV10 points that relax a cluster, with the search for lower states (first steps chosen on PET-OMat-S v1.0.0, corrected to them), in the DFT code (51 atoms): 30 s on one H100.", "PBEsol points that relax a cluster, with the search for lower states, in the DFT code, 3 runs (51 atoms): 21 to 46 s each on one H100.", "rev-vdW-DF2 points that relax a cluster, with the search for lower states, in the DFT code, 2 runs (51 atoms): 21 to 36 s each on one H100.", "r²SCAN+rVV10 single points of a cluster lifted off its slab, with the search for lower states, in the DFT code, 2 runs (3 atoms): 14 to 19 s each on one H100."]}